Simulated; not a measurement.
{"formula": "Bi9Sb", "space_group": "Cm", "property": "orbital make-up of the electronic states", "method": {"name": "r²SCAN+rVV10, with Löwdin's projections of the states", "program": "our DFT code", "known_error": "In our tests on 61 crystals, our DFT code and VASP agreed within 0.05 eV on a centre and 1 point on a share nine times in ten, but another choice of orbitals often changes a share by 10 to 60% of itself, and typically moves a centre by 0.1 eV, or by 0.3 for an early metal's d and 0.7 for a metal's p."}, "notes": ["Our DFT code projects the states on free atoms' orbitals, made orthogonal by Löwdin's method, and our own script averages over energy, so counts and shares are approximate.", "A shell's centre is the mean energy of the middle 80% of its filled states, over all its element's atoms, and its marks are the means around their 10% and 90% points. Its count includes its share of the bonds, so a formally empty shell has one too.", "Energies are from the Fermi level, and states are counted down to −17 eV. A shell may have gaps between its marks, so its centre is a mean and needn't be a level. Weight in a distant band can pull a mark far out, and the centre too.", "Densities of states are of both spins, and are converged to about 5%, except beside narrow peaks and in dips. Those at the Fermi level are averaged over about 0.1 eV, so beside a steep edge they take in its tail.", "The rest of the states lies in shells that aren't named, such as most elements' outer s, or in no orbital, as between the atoms.", "These states are calculated without spin–orbit coupling, which would split Bi 6p and Sb 5p."], "values": {"filled_shells": {"Bi 6s": {"electrons_per_atom": 1.9, "centre_eV": -10.91, "lower_mark_eV": -12.7, "upper_mark_eV": -6.5}, "Bi 6p": {"electrons_per_atom": 3.1, "centre_eV": -2.68, "lower_mark_eV": -7.1, "upper_mark_eV": -1.0}, "Sb 5s": {"electrons_per_atom": 1.8, "centre_eV": -9.12, "lower_mark_eV": -11.9, "upper_mark_eV": -5.0}, "Sb 5p": {"electrons_per_atom": 3.3, "centre_eV": -2.75, "lower_mark_eV": -7.0, "upper_mark_eV": -1.0}}, "states_at_the_fermi_level_per_eV_per_atom": 0.062, "mean_states_per_eV_per_atom_in_ranges_from_the_fermi_level": {"−1.5 to 0 eV": 0.49, "−0.3 to 0 eV": 0.15, "0 to 0.3 eV": 0.061, "0 to 1.5 eV": 0.49}, "shares_at_the_fermi_level_percent": {"Bi 6p": 75, "Bi 6s": 12, "Sb 5p": 9, "Sb 5s": 2, "the rest": 2}, "states_at_the_fermi_level_per_eV_per_atom_of_its_element": {"Bi 6s": 0.008, "Bi 6p": 0.052, "Sb 5s": 0.009, "Sb 5p": 0.054}}, "structure": {"cell": {"a": 24.269, "b": 4.497, "c": 6.558, "beta": 101.04}, "sites": [["Bi", "2a", 0, 0, 0], ["Bi", "2a", 0.011, 0, 0.5417], ["Bi", "2a", 0.1941, 0, 0.1979], ["Bi", "2a", 0.2108, 0, 0.7448], ["Bi", "2a", 0.397, 0, 0.3974], ["Bi", "2a", 0.4125, 0, 0.9434], ["Bi", "2a", 0.5982, 0, 0.5932], ["Bi", "2a", 0.7981, 0, 0.8022], ["Bi", "2a", 0.8099, 0, 0.3443], ["Sb", "2a", 0.6106, 0, 0.148]], "relaxed_in": "r²SCAN+rVV10", "starting_structure": "a guess, made by putting other elements into another crystal's structure, and relaxing or resizing it with learned potentials"}, "ground_state": {"method": "r²SCAN+rVV10", "program": "our DFT code", "energy_above_hull_meV_per_atom": 4, "magnetic_order": "none"}, "notes_on_the_results": {"notes": ["Within 1.5 eV of the Fermi level the density of states, per eV and atom and averaged over about 0.1 eV, is highest (0.81) at −1.40 eV. Within 1.5 eV of the Fermi level it is lowest (0.041) at +0.05 eV.", "The remaining notes are on the crystal's structure and ground state.", "Spin–orbit coupling takes the ground state's density of states at the Fermi level from 0.06 to 0.03 per eV per atom."]}, "run_times": {"this_property": ["Our DFT code, r²SCAN+rVV10 single point with density of states (10 atoms, 384 k-points, 2,250-point k-mesh for the density of states): 3.4 min on 16 vCPUs (AMD EPYC)."]}}